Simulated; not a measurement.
{"material": "Fm-3m Cu(100) on Pm-3m LaAlO₃(100)", "family": "metals on semiconductors and insulators", "design": {"substrate": "LaAlO3 Pm-3m", "film": "Cu", "fit": 1}, "method": "One abrupt interface between two stoichiometric slabs in vacuum, at 0 K, with the film strained to the substrate. Indices are on the axes of each space group's standard setting. Each crystal was relaxed beforehand in r²SCAN+rVV10 in VASP. The learned potential PET-MAD ranked its faces and endings, and with D3 chose the arrangement, and but for magnetic metals and some other magnets set the film's thinning and inner displacements and each slab's far face, which DFT holds as they are. r²SCAN+rVV10 in our DFT code (PAW, 480 eV, dipole correction) relaxed up to 6 Å on each side of the interface, and the same atoms of each slab alone, for up to three pairs of endings. The values are those of the pair with the highest work of separation less the cost of its two cuts, which is the potential's less what the bare slabs gain in DFT. Band edges are those of the unstrained bulk crystals in HSE06, plus any spin–orbit shift from r²SCAN in VASP, lined up by the atoms' potentials in each slab's middle, and followed to the interface along any field there.", "check_against_measurements": {"summary": "The barriers were compared with published measurements on 249 pairs, whatever face was measured and with a pair's two barriers related by its measured gap, and were 0.45 eV off for electrons and 0.53 for holes (root mean square), with the largest misses on wide gaps. Their differences between two substrates under one metal beat predicting none, though for electrons only narrowly without the gaps of over 5 eV, but those between two metals on one substrate didn't: they were 0.44 eV off against 0.38, though 70% of those measured at 0.2 eV or more had the right sign. The works were compared with those of 62 pairs, mostly from liquid drops on ceramics or glass and then raised by 28% (the median by which the solid metals' calculated surface energies exceed their liquids' measured surface tensions), and were 0.76 J/m² too high on average, most of all on nitrides, SiC and diamond, and their differences were worse than predicting none (1.04 against 0.54 J/m²). The dipole is unchecked. Where two metals' barriers were calculated to differ by 0.65 eV or more, the measured difference was typically a third of that, so a ranking of metals is the calculation's, and may not hold in real contacts. The 25 electron barriers that were calculated at 0.6 eV or less, with 1.5 eV or more for holes, were 0.5 eV too low on average. About a fifth of the library was added after this comparison: most of its magnets, ordered alloys and semimetals, every crystal of over 24 atoms, and those with Pr, Nd or a noble gas. Eleven electron barriers with those metals, seven of them Cr's, were then 0.77 eV off, or 0.43 without Cr on BN, which was 2.2 eV too low. Three more were stopped unfinished.", "properties": {"electron barrier": {"bar": "missed, with an error in a change of substrate of 0.63 eV, against a bar of 0.40 and 1.31 for predicting no change", "least_change_taken_as_resolved": "0.65 eV"}, "hole barrier": {"bar": "missed, with an error in a change of substrate of 0.80 eV, against a bar of 0.40 and 1.71 for predicting no change", "least_change_taken_as_resolved": "0.8 eV"}}, "failed": {"a barrier's change between two metals on one substrate": "an error of 0.44 eV, against a bar of 0.40 and 0.38 for predicting no change", "work of separation": "an error in a change of 1.04 J/m², against a bar of 0.45 and 0.54 for predicting no change"}}, "warnings": ["Nothing tests how far the two crystals would react in time, or whether this interface could be grown. Other faces, endings or oxygen contents can give very different values."], "caution": "Some of these results are doubtful; see the notes after them.", "substrate": {"formula": "LaAlO3", "space_group": "Pm-3m", "lattice_lengths_A": [3.775, 3.775, 3.775], "face": "(100)", "cells_in_the_ending": 4, "outer_planes_before_relaxing": "O, La₄O₄ at 1.9 Å", "on_the_relaxed_bare_face": "each element's outermost atom lies at a depth of 0.0 Å for O, 1.3 Å for La and 3.3 Å for Al", "hse06_gap_eV": 4.87, "r2scan_rvv10_gap_without_spin_orbit_coupling_eV": 4.0, "spin_orbit_coupling_included": true, "bare_ionisation_energy_eV": 6.22, "bare_electron_affinity_eV": 1.35}, "film": {"formula": "Cu", "space_group": "Fm-3m", "lattice_lengths_A": [3.569, 3.569, 3.569], "face": "(100)", "cells_in_the_ending": 1, "outer_planes_before_relaxing": "Cu, Cu at 1.8 Å", "note": "The lattice lengths are the unstrained crystal's, and the bare levels the strained film's.", "bare_work_function_eV": 4.57}, "fit": "9 cells of Cu(100) on 4 of LaAlO₃(100), with [01-1] along [010], in 57.0 Å² and 163 atoms; the film is strained by −0.3% and −0.3% in the plane and +0.4% along its normal", "values": {"electron_barrier_eV": 1.6, "hole_barrier_eV": 3.27, "work_of_separation_J_per_m2": 1.32, "shortest_distance_across_A": 2.12, "interface_dipole_eV": 1.62}, "standard_errors": {}, "definitions": {"electron_barrier_eV": "The substrate's conduction edge less the Fermi level.", "hole_barrier_eV": "The Fermi level less the substrate's valence edge.", "work_of_separation_J_per_m2": "The energy to part the interface into two relaxed slabs, with the film still strained.", "shortest_distance_across_A": "The shortest distance between an atom of the substrate and one of the film.", "interface_dipole_eV": "How far joining raises the film's levels against the substrate's, from where a common vacuum level puts them."}, "search": ["the learned potential PET-MAD, with D3's dispersion, relaxed 30 placings of 3 pairs of endings, and has a work of separation of 1.60 J/m² for this one", "LaAlO₃(100) is made neutral by a partly filled outer plane, and ends, before relaxing and in 4 cells of its face, in O, La₄O₄ at 1.9 Å"], "other_endings": ["in the same DFT with LaAlO₃ ending in Al₄O₇, La₄O₄ at 1.9 Å, which ranks 0.11 J/m² behind: electron barrier 1.44 eV, hole barrier 3.43 eV, dipole +0.93 eV and work of separation 1.23 J/m², with a bare ionisation energy of 7.07 eV for LaAlO₃ and Cu–O nearest across (its joined cell's furthest atom, of O, moved 0.35 Å)", "in the same DFT with LaAlO₃ ending in La₂O₂, Al₄O₈ at 1.9 Å, which ranks 0.51 J/m² behind: electron barrier 2.39 eV, hole barrier 2.48 eV, dipole +2.09 eV and work of separation 1.00 J/m², with a bare ionisation energy of 4.96 eV for LaAlO₃ and Cu–O nearest across (its joined cell's furthest atom, of Cu, moved 0.30 Å)"], "bonding": "shortest distance across 2.12 Å (Cu–O, the film's atom first); contacts within 1.17 times their covalent radii and 0.7 Å of both atoms' shortest: Cu–O 7.0 per nm² at 2.12–2.13 Å, Cu–La 7.0 per nm² at 3.04–3.49 Å", "structure": {"cell_A": [[7.55, 0.0, 0.0], [0.0, 7.55, 0.0], [0.0, 0.0, 44.8]], "symbols": "Al O O Al O O Al O O Al O La O La O La O La O Al O O Al O O Al O O Al O O La O La O La O La O Al O O Al O O Al O O Al O O La O La O La O La O Al O O Al O O Al O O Al O O La O La O La O La O Al O O Al O O Al O O Al O O La O La O La O La O O Cu Cu Cu Cu Cu Cu Cu Cu Cu Cu Cu Cu Cu Cu Cu Cu Cu Cu Cu Cu Cu Cu Cu Cu Cu Cu Cu Cu Cu Cu Cu Cu Cu Cu Cu Cu Cu Cu Cu Cu Cu Cu Cu Cu Cu Cu Cu Cu Cu Cu Cu Cu Cu Cu Cu Cu Cu Cu Cu Cu Cu Cu Cu", "substrate_atoms": 100, "positions_from_the_learned_potential_A": [[5.66, 5.63, 7.35], [0.11, 5.53, 7.29], [5.66, 7.55, 7.3], [5.66, 1.92, 7.35], [0.11, 2.02, 7.29], [5.66, 3.77, 7.39], [1.89, 5.84, 7.45], [3.66, 5.53, 7.29], [1.89, 7.55, 7.58], [1.89, 1.71, 7.45], [3.66, 2.02, 7.29], [7.48, 0.0, 9.17], [5.66, 5.71, 9.19], [7.48, 3.78, 9.17], [5.66, 1.83, 9.19], [3.85, 0.0, 9.17], [1.89, 5.41, 9.2], [3.84, 3.78, 9.17], [1.89, 2.13, 9.2], [5.66, 5.67, 11.1], [7.54, 5.67, 11.08], [5.67, 7.55, 11.11], [5.66, 1.88, 11.1], [7.54, 1.87, 11.08], [5.66, 3.77, 11.05], [1.89, 5.63, 11.08], [3.78, 5.68, 11.08], [1.89, 7.55, 10.96], [1.89, 1.91, 11.08], [3.78, 1.87, 11.08], [1.89, 3.77, 11.21], [0.0, 0.0, 12.96], [5.66, 5.66, 12.96], [0.0, 3.77, 12.96], [5.66, 1.89, 12.96], [3.77, 0.0, 12.96], [1.89, 5.66, 12.96], [3.77, 3.77, 12.96], [1.89, 1.89, 12.96], [5.66, 5.66, 14.85], [0.0, 5.66, 14.85], [5.66, 0.0, 14.85], [5.66, 1.89, 14.85], [0.0, 1.89, 14.85], [5.66, 3.77, 14.85], [1.89, 5.66, 14.85], [3.77, 5.66, 14.85], [1.89, 0.0, 14.85], [1.89, 1.89, 14.85], [3.77, 1.89, 14.85], [1.89, 3.77, 14.85], [0.0, 0.0, 16.74], [5.66, 5.66, 16.74], [0.0, 3.77, 16.74], [5.66, 1.89, 16.74], [3.77, 0.0, 16.74], [1.89, 5.66, 16.74], [3.77, 3.77, 16.74], [1.89, 1.89, 16.74], [5.66, 5.66, 18.62], [0.0, 5.66, 18.62], [5.66, 0.0, 18.62], [5.66, 1.89, 18.62], [0.0, 1.89, 18.62], [5.66, 3.77, 18.62], [1.89, 5.66, 18.62], [3.77, 5.66, 18.62], [1.89, 0.0, 18.62], [1.89, 1.89, 18.62], [3.77, 1.89, 18.62], [1.89, 3.77, 18.62], [7.53, 0.0, 20.48], [5.66, 5.72, 20.52], [0.0, 3.78, 20.49], [5.66, 1.83, 20.52], [3.79, 0.0, 20.48], [1.89, 5.57, 20.5], [3.77, 3.78, 20.49], [1.89, 1.98, 20.5], [5.66, 5.65, 22.42], [7.54, 5.66, 22.4], [5.66, 0.0, 22.53], [5.66, 1.9, 22.42], [7.54, 1.89, 22.41], [5.66, 3.78, 22.31], [1.89, 5.69, 22.37], [3.79, 5.66, 22.42], [1.89, 0.0, 22.16], [1.89, 1.86, 22.37], [3.79, 1.89, 22.4], [1.89, 3.78, 22.52], [0.06, 0.0, 24.22], [5.68, 5.5, 24.38], [0.03, 3.78, 24.23], [5.66, 2.06, 24.38], [3.71, 0.0, 24.21], [1.88, 5.95, 24.22], [3.75, 3.77, 24.22], [1.89, 1.61, 24.22], [1.9, 3.78, 25.92], [0.65, 5.04, 37.51], [1.9, 3.79, 35.78], [0.65, 5.05, 34.0], [1.9, 3.79, 32.24], [0.62, 5.04, 30.48], [1.9, 3.79, 28.8], [0.66, 5.09, 26.98], [3.16, 5.04, 37.51], [4.42, 3.79, 35.78], [3.16, 5.05, 34.0], [4.42, 3.79, 32.24], [3.19, 5.04, 30.48], [4.47, 3.79, 28.6], [3.14, 5.1, 26.97], [5.68, 5.04, 37.51], [6.94, 3.79, 35.78], [5.68, 5.05, 34.0], [6.94, 3.79, 32.24], [5.68, 5.03, 30.48], [6.88, 3.78, 28.59], [5.67, 5.13, 26.63], [0.65, 2.53, 37.51], [1.9, 1.27, 35.78], [0.65, 2.53, 34.0], [1.9, 1.27, 32.24], [0.62, 2.54, 30.48], [1.9, 1.29, 28.78], [0.65, 2.48, 26.97], [3.16, 2.53, 37.51], [4.42, 1.27, 35.78], [3.16, 2.53, 34.0], [4.42, 1.27, 32.24], [3.19, 2.54, 30.48], [4.44, 1.34, 28.69], [3.14, 2.49, 26.98], [5.68, 2.53, 37.51], [6.94, 1.27, 35.78], [5.68, 2.53, 34.0], [6.94, 1.27, 32.24], [5.68, 2.55, 30.48], [6.92, 1.33, 28.69], [5.67, 2.45, 26.64], [0.65, 0.01, 37.51], [1.9, 6.3, 35.78], [0.65, 0.01, 34.0], [1.9, 6.3, 32.24], [0.62, 0.01, 30.48], [1.9, 6.29, 28.78], [0.64, 0.01, 27.12], [3.16, 0.01, 37.51], [4.42, 6.3, 35.78], [3.16, 0.01, 34.0], [4.42, 6.3, 32.24], [3.19, 0.01, 30.48], [4.44, 6.24, 28.69], [3.17, 0.02, 27.12], [5.68, 0.01, 37.51], [6.94, 6.3, 35.78], [5.68, 0.01, 34.0], [6.94, 6.3, 32.24], [5.68, 0.01, 30.44], [6.91, 6.24, 28.69], [5.68, 0.02, 27.03]], "relaxed_positions_A": [[5.66, 5.63, 7.35], [0.11, 5.53, 7.29], [5.66, 7.55, 7.3], [5.66, 1.92, 7.35], [0.11, 2.02, 7.29], [5.66, 3.77, 7.39], [1.89, 5.84, 7.45], [3.66, 5.53, 7.29], [1.89, 7.55, 7.58], [1.89, 1.71, 7.45], [3.66, 2.02, 7.29], [7.48, 0.0, 9.17], [5.66, 5.71, 9.19], [7.48, 3.78, 9.17], [5.66, 1.83, 9.19], [3.85, 0.0, 9.17], [1.89, 5.41, 9.2], [3.84, 3.78, 9.17], [1.89, 2.13, 9.2], [5.66, 5.67, 11.1], [7.54, 5.67, 11.08], [5.67, 7.55, 11.11], [5.66, 1.88, 11.1], [7.54, 1.87, 11.08], [5.66, 3.77, 11.05], [1.89, 5.63, 11.08], [3.78, 5.68, 11.08], [1.89, 7.55, 10.96], [1.89, 1.91, 11.08], [3.78, 1.87, 11.08], [1.89, 3.77, 11.21], [0.0, 0.0, 12.96], [5.66, 5.66, 12.96], [0.0, 3.77, 12.96], [5.66, 1.89, 12.96], [3.77, 0.0, 12.96], [1.89, 5.66, 12.96], [3.77, 3.77, 12.96], [1.89, 1.89, 12.96], [5.66, 5.66, 14.85], [0.0, 5.66, 14.85], [5.66, 0.0, 14.85], [5.66, 1.89, 14.85], [0.0, 1.89, 14.85], [5.66, 3.77, 14.85], [1.89, 5.66, 14.85], [3.77, 5.66, 14.85], [1.89, 0.0, 14.85], [1.89, 1.89, 14.85], [3.77, 1.89, 14.85], [1.89, 3.77, 14.85], [0.0, 0.0, 16.74], [5.66, 5.66, 16.74], [0.0, 3.77, 16.74], [5.66, 1.89, 16.74], [3.77, 0.0, 16.74], [1.89, 5.66, 16.74], [3.77, 3.77, 16.74], [1.89, 1.89, 16.74], [5.66, 5.66, 18.62], [0.0, 5.66, 18.62], [5.66, 0.0, 18.62], [5.66, 1.89, 18.62], [0.0, 1.89, 18.62], [5.66, 3.77, 18.62], [1.89, 5.66, 18.62], [3.77, 5.66, 18.62], [1.89, 0.0, 18.62], [1.89, 1.89, 18.62], [3.77, 1.89, 18.62], [1.89, 3.77, 18.62], [7.53, -0.0, 20.5], [5.66, 5.72, 20.52], [0.0, 3.77, 20.51], [5.66, 1.82, 20.52], [3.79, -0.0, 20.5], [1.89, 5.56, 20.52], [3.77, 3.77, 20.51], [1.89, 1.99, 20.52], [5.66, 5.64, 22.44], [7.55, 5.66, 22.41], [5.66, 0.0, 22.53], [5.66, 1.91, 22.44], [7.55, 1.89, 22.41], [5.66, 3.78, 22.3], [1.89, 5.69, 22.4], [3.78, 5.66, 22.42], [1.89, 0.0, 22.17], [1.89, 1.86, 22.4], [3.78, 1.89, 22.42], [1.89, 3.78, 22.57], [0.05, -0.0, 24.25], [5.67, 5.5, 24.36], [0.02, 3.77, 24.29], [5.66, 2.05, 24.36], [3.72, 0.0, 24.25], [1.88, 5.96, 24.26], [3.76, 3.78, 24.29], [1.89, 1.6, 24.26], [1.9, 3.78, 25.99], [0.64, 5.04, 37.74], [1.9, 3.78, 36.02], [0.64, 5.04, 34.24], [1.9, 3.78, 32.47], [0.61, 5.04, 30.67], [1.9, 3.78, 28.97], [0.66, 5.08, 27.12], [3.16, 5.04, 37.74], [4.42, 3.78, 36.02], [3.16, 5.04, 34.24], [4.42, 3.78, 32.47], [3.19, 5.04, 30.67], [4.44, 3.78, 28.8], [3.14, 5.08, 27.12], [5.67, 5.04, 37.74], [6.93, 3.78, 36.02], [5.67, 5.04, 34.24], [6.93, 3.78, 32.47], [5.67, 5.03, 30.66], [6.91, 3.78, 28.8], [5.67, 5.07, 26.95], [0.64, 2.52, 37.74], [1.9, 1.27, 36.02], [0.64, 2.53, 34.24], [1.9, 1.27, 32.47], [0.61, 2.53, 30.67], [1.9, 1.29, 28.94], [0.66, 2.48, 27.12], [3.16, 2.52, 37.74], [4.42, 1.27, 36.02], [3.16, 2.53, 34.24], [4.42, 1.27, 32.47], [3.19, 2.53, 30.67], [4.43, 1.3, 28.86], [3.14, 2.48, 27.12], [5.67, 2.52, 37.74], [6.93, 1.27, 36.02], [5.67, 2.53, 34.24], [6.93, 1.27, 32.47], [5.67, 2.54, 30.66], [6.92, 1.3, 28.86], [5.67, 2.5, 26.96], [0.64, 0.01, 37.74], [1.9, 6.3, 36.02], [0.64, 0.01, 34.24], [1.9, 6.3, 32.47], [0.63, 0.01, 30.67], [1.9, 6.28, 28.94], [0.65, 0.01, 27.24], [3.16, 0.01, 37.74], [4.42, 6.3, 36.02], [3.16, 0.01, 34.24], [4.42, 6.3, 32.47], [3.17, 0.01, 30.67], [4.43, 6.26, 28.86], [3.16, 0.01, 27.24], [5.67, 0.01, 37.74], [6.93, 6.3, 36.02], [5.67, 0.01, 34.24], [6.93, 6.3, 32.47], [5.67, 0.01, 30.63], [6.92, 6.26, 28.86], [5.68, 0.01, 27.14]], "largest_force_eV_per_A": 0.038}, "notes_on_the_results": {"known_limit": "Against measurements of liquid metals on crystals with a gap, this method's works of separation did worse than predicting no change. They are those of ideal, clean faces, and can be many times the measured ones, above all on diamond, SiC and nitrides. ", "warnings": ["LaAlO₃'s bare levels, and so the dipole, are those of its partly filled plane, and may be far from a real surface's. So may the line-up, where the crystals hardly bond."]}, "run_times": ["structure search with the learned potential PET-MAD and D3 (163 atoms): 452 s on 16 vCPUs (AMD EPYC).", "r²SCAN+rVV10 potentials and edges of a bulk crystal in our DFT code (5 atoms): 4 s on 16 vCPUs (AMD EPYC).", "HSE06 band edges of a bulk crystal in our DFT code (5 atoms): 5 s on 16 vCPUs (AMD EPYC).", "r²SCAN+rVV10 relaxation of a slab in our DFT code, 7 runs (63 to 163 atoms): 44 to 886 s each on 16 vCPUs (AMD EPYC, Intel Xeon).", "r²SCAN+rVV10 single point of a slab in our DFT code, 7 runs (63 to 163 atoms): 60 to 750 s each on 16 vCPUs (AMD EPYC, Intel Xeon)."]}